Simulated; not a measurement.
{"property": "local vibrational modes of a defect", "host": "wurtzite AlN", "formula": "AlN", "defect": "O on a site of N paired with an interstitial H", "symbol": "O_N–H_i", "charge": "0", "space_group_of_the_host": "P6_3mc", "series": ["Local modes of an interstitial H paired with another defect, in wurtzite AlN", "Local modes of O_N–H_i in wurtzite AlN, by charge", "Local modes of O_N–H_i(0) across hosts"], "method": "Every value is calculated by DFT, and not measured, in the plane-wave PAW program VASP 6.6.1, and is in the meta-GGA r²SCAN unless it's under another method's name. The cell has 72 sites, on the lattice of r²SCAN in our DFT code, with one mean-value k-point, a cutoff of 500 eV and the PAW files Al, H_GW, N_GW_new and O_GW_new. Each run began with a rough one in PBEsol. The form and spin that it starts from were the lowest at this charge in HSE06, in a search of many sites, shapes and spins in our DFT code, on an earlier build, in which this charge is stable for some Fermi levels. That leaves out states whose carrier spreads into the host's bands. Such a search misses a lower form in about 4% of cases. r²SCAN relaxed that start, and moved each light atom (H#2 and O#1) by ±0.02 Å along three axes. The other force constants began as the perfect supercell's in r²SCAN, with guessed springs for new bonds. Those that a local mode needs were then calculated, by further moves along it, until at least 95% of it lay along calculated moves. That analysis is by our own code. To compare methods, the screened hybrid HSE06 and the GGAs PBEsol and RPBE were each set to relax the defect in that cell, and to move it there along the highest of those modes, up to three (only the highest of a degenerate set), allowing for a small change in their shape. All keep that one lattice. Each method's own would change its values. There is no dispersion term, spin–orbit coupling, temperature or zero-point expansion of the lattice.", "lab_check": "For modes of H, r²SCAN passed a check against 43 measured lines, mostly stretches, in Si, Ge, III–V and II–VI compounds and oxides. Taking the anharmonic fundamental where one is given, it was 3.3% off on average and 12% at worst, and its changes between defects in one host were 15% off, with the right sign in all 61 that were over 3%. Ten of those stretches have only a harmonic value, which was 5% too high on average. With the same anharmonic shifts, HSE06 was about 4% off (mostly too high), PBEsol 6% (mostly too low) and RPBE 3%. For modes of heavier atoms, r²SCAN passed a check against 45 measured lines in semiconductors, with none in an oxide. It found no mode for one. Its harmonic values of the rest were 2.0% off on average and 9% at worst, and its changes between defects in one host were 8% off, with the right sign in 269 of the 270 that were over 3%. HSE06 was about 2% off, and PBEsol and RPBE 3 to 4% too low. Over both H and heavier atoms, 45 isotope shifts were 4.6% off. Most of the measured lines were read in abstracts, reviews and tables, and no mode in a gap of the host's bands was among them.", "known_error": "In 95 defects in oxides, nitrides and other crystals with wide gaps, a cell of about twice this size changed local modes by 0.5% on average and 2.6% at most, but for one that relaxed otherwise. A 2×2×2 k-mesh changed those of about 120 defects by 0.2% on average and 3% at most. Harder PAW files at 950 eV changed 115 defects' modes by 0.5% on average and 7% at most. Moving every atom changed three defects' by at most 0.2%. A mode near a band's edge can count as local in one cell and not in another, and one can be missed if it's weakly localised, above all in a gap, or if it lies mostly on a displaced neighbour. Under 1,000 cm⁻¹ HSE06's values, which come from its forces, are now and then rough. ", "definitions": "A local mode here lies outside the perfect crystal's phonon bands (over 1% above their top, or in a gap and 2.5% clear of them), and has at least 30% of its kinetic energy on the light atoms and their neighbours. The defect's other atoms may have modes of their own, which are given apart, and only where they were calculated and lie over 2% above the bands. The point group is that of the atoms within about 3 Å of the defect, to 0.05 Å. Modes that it makes degenerate are given as one, at their mean, since the cell's shape and its k-points can split them, and can lower the point group too. Wavenumbers are harmonic unless they're called anharmonic, and are for each element's commonest isotope. Whether a mode shows in infrared absorption or Raman scattering isn't calculated. A light atom's force constants and own wavenumbers are with every other atom held, along its three principal axes, and aren't lines of a spectrum. Its quartiles are those of the wavenumbers among which its kinetic energy along that axis is shared once all atoms move. Inside the host's bands these are rough, since they rest mostly on the perfect crystal's force constants, and are no sharp lines. A small v is a vacancy.", "structure_in_r²SCAN": {"shape": "One O lies on a 4-fold site of N, with 4 Al at 1.86 to 2.02 Å and 1 H at 2.19 Å. One H lies between the sites, with 3 Al at 1.69 to 1.88 Å. Those two atoms are 2.19 Å apart.", "point_group": "Cs", "atoms_Å": {"O#1": "0.000 0.000 0.000", "H#2": "-1.573 -0.910 1.229", "Al#3": "-1.729 0.705 0.769", "Al#4": "-0.251 -1.852 0.768", "Al#5": "1.490 0.858 0.711", "Al#6": "-0.108 -0.062 -1.879", "Al#7": "-3.144 -1.817 0.724"}, "largest_force_left_eV/Å": 0.005}, "electrons_in_r²SCAN": {"net_spin_μB": 0, "least_gap_within_one_spin_at_the_k_point_eV": 4.85, "energies_of_other_net_spins_above_it_unrelaxed_eV": {"2 μB": 5.01}}, "top_of_the_host's_phonon_bands_in_r²SCAN": "898 cm⁻¹, from the force constants of a perfect cell of 160 sites. Those lack the long-range field of the longest longitudinal optical waves, which may lie higher, or in a gap. Without that field a gap among the optical bands can also close, and a mode in it then isn't listed.", "local_modes": [{"r²SCAN_wavenumber_cm⁻¹": 1948, "degeneracy": 1, "lies": "117% above the host's phonon bands", "shares_of_its_kinetic_energy": {"H#2": 0.98}, "moves_for_a_longest_of_1": {"H#2": "0.50 -0.87 0.00"}, "changes_of_bonds_with_those_moves": {"H#2–Al#3": 0.89, "H#2–Al#4": -0.88}, "direction_of_H#2's_move": "90° from the c axis", "isotopes_in_r²SCAN": [{"change": "D in place of H at H#2", "wavenumber_cm⁻¹": 1393, "shift_cm⁻¹": -555.8, "ratio_of_H's_to_D's": 1.399}], "by_method_cm⁻¹": {"r²SCAN": 1948, "HSE06": 1927, "PBEsol": 1868, "RPBE": 1891}, "methods'_range_as_%_of_their_mean": 4.2}, {"r²SCAN_wavenumber_cm⁻¹": 1529, "degeneracy": 1, "lies": "70% above the host's phonon bands", "shares_of_its_kinetic_energy": {"H#2": 0.96}, "moves_for_a_longest_of_1": {"H#2": "-0.85 -0.49 0.21"}, "changes_of_bonds_with_those_moves": {"H#2–Al#3": 0.45, "H#2–Al#4": 0.46, "H#2–Al#7": -0.88, "O#1–H#2": 0.96}, "direction_of_H#2's_move": "78° from the c axis", "isotopes_in_r²SCAN": [{"change": "D in place of H at H#2", "wavenumber_cm⁻¹": 1108, "shift_cm⁻¹": -421.8, "ratio_of_H's_to_D's": 1.381}], "by_method_cm⁻¹": {"r²SCAN": 1529, "HSE06": 1510, "PBEsol": 1469, "RPBE": 1490}, "methods'_range_as_%_of_their_mean": 4.0}, {"r²SCAN_wavenumber_cm⁻¹": 1292, "degeneracy": 1, "lies": "44% above the host's phonon bands", "shares_of_its_kinetic_energy": {"H#2": 0.94}, "moves_for_a_longest_of_1": {"H#2": "0.18 0.10 0.98"}, "changes_of_bonds_with_those_moves": {"H#2–Al#3": 0.19, "H#2–Al#4": 0.19, "H#2–Al#7": 0.47, "O#1–H#2": 0.39}, "direction_of_H#2's_move": "12° from the c axis", "isotopes_in_r²SCAN": [{"change": "D in place of H at H#2", "wavenumber_cm⁻¹": 955, "shift_cm⁻¹": -337.3, "ratio_of_H's_to_D's": 1.353}], "by_method_cm⁻¹": {"r²SCAN": 1292, "HSE06": 1279, "PBEsol": 1243, "RPBE": 1258}, "methods'_range_as_%_of_their_mean": 3.9}], "light_atoms_in_r²SCAN": [{"atom": "H#2", "neighbours_Å": {"Al#3": 1.687, "Al#4": 1.688, "Al#7": 1.883}, "principal_axes": [{"axis": "-0.50 0.87 0.00", "force_constant_eV/Å²": 13.8, "own_wavenumber_cm⁻¹": 1931, "quartiles_cm⁻¹": [1950, 1950, 1950]}, {"axis": "0.85 0.49 -0.22", "force_constant_eV/Å²": 8.35, "own_wavenumber_cm⁻¹": 1501, "quartiles_cm⁻¹": [1530, 1530, 1530]}, {"axis": "0.19 0.11 0.98", "force_constant_eV/Å²": 5.89, "own_wavenumber_cm⁻¹": 1261, "quartiles_cm⁻¹": [1290, 1290, 1290]}], "harmonic_zero_point_energy_saved_by_D_meV": 84}, {"atom": "O#1", "neighbours_Å": {"Al#5": 1.861, "Al#6": 1.883, "Al#3": 2.02, "Al#4": 2.021, "H#2": 2.194}, "principal_axes": [{"axis": "0.78 0.45 0.44", "force_constant_eV/Å²": 17.7, "own_wavenumber_cm⁻¹": 548, "quartiles_cm⁻¹": [420, 570, 590]}, {"axis": "-0.38 -0.22 0.90", "force_constant_eV/Å²": 16.1, "own_wavenumber_cm⁻¹": 523, "quartiles_cm⁻¹": [390, 500, 530]}, {"axis": "-0.50 0.87 0.00", "force_constant_eV/Å²": 8.59, "own_wavenumber_cm⁻¹": 382, "quartiles_cm⁻¹": [320, 370, 400]}]}], "bonds_by_method_Å": {"mean from H#2 to Al#3 and Al#4": {"r²SCAN": 1.687, "HSE06": 1.693, "PBEsol": 1.704, "RPBE": 1.698}, "mean from O#1 to Al#5 and Al#6": {"r²SCAN": 1.872, "HSE06": 1.873, "PBEsol": 1.877, "RPBE": 1.879}}, "host_crystal": {"primitive_cell_Å": ["3.1071 0.0000 0.0000", "-1.5536 2.6908 0.0000", "0.0000 0.0000 4.9789"], "supercell_matrices": {"72 sites": [[-3, -1, -1], [3, 1, -1], [0, -3, 1]]}}, "run_times": ["r²SCAN relaxation, force constants and local modes, in VASP, in the small cell (73 atoms): 2,859 s on 16 vCPUs (AMD EPYC).", "HSE06 relaxation and displacements, in VASP, in the small cell (73 atoms): 1,135 s on 16 vCPUs (AMD EPYC).", "PBEsol relaxation and displacements, in VASP, in the small cell (73 atoms): 151 s on 16 vCPUs (AMD EPYC).", "RPBE relaxation and displacements, in VASP, in the small cell (73 atoms): 203 s on 16 vCPUs (Intel Xeon).", "r²SCAN single point at another spin, in VASP, in the small cell (73 atoms): 97 s on 16 vCPUs (Intel Xeon)."]}